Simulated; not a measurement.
{"series": "Adsorption of SiH4 on NHx-ended silicon nitride, beyond DFT", "what_changes": "its form and face", "about": "These values are gathered from the members' own records, and the series may have further members that aren't given here. A pair of members is compared in the methods that have both. The methods disagree on it if two put it in opposite orders, each by more than any stated margin, and it's otherwise too close to tell if one is within that margin. Signs are counted likewise. A percentage is null where the mean size is within the margin. Agreement between methods doesn't show that they're right.", "quantities": [{"quantity": "adsorption energy, in eV", "methods_and_checks": ["Plane-wave PAW DFT, with one adsorbate in a periodic slab's cell. A learned potential proposed the poses, r²SCAN+rVV10 relaxed the best, and the other functionals took its lowest structure, which they relaxed again on metals and left as it was elsewhere, so another form may be lower in them. Each value is for the lowest structure found in which the adsorbate stays whole, counted from the clean slab and the free adsorbate, and is negative for binding. A member that reacted in every start, or in effect in its lowest structure, is missing. Reactions weren't searched for and no barrier was calculated, so a member with no remark on a lower product may be only metastable too. Members can also differ in their cell, as each one's coverage shows, and unlike surfaces in their slab's thickness and in how fully they're ended. The methods beyond DFT are single points on r²SCAN+rVV10's structures. The RPA takes the whole slab and PBEsol's orbitals, and rSE adds renormalised single excitations. A CCSD(T)-corrected value is RPA+rSE's on the slab, or failing that r²SCAN+rVV10's, plus CCSD(T)'s difference from it on a capped cluster."], "members": [{"member": "β-Si₃N₄(0001) with 6.0 NH₂ and 6.0 NH per nm²", "note": "0.7 per nm²; no bond to the surface; in r²SCAN+rVV10 its class is unchecked against measurements; in CCSD(T) its class is unchecked against measurements", "CCSD(T)-corrected": -0.2, "RPA+rSE": -0.22, "RPA": -0.13, "r²SCAN+rVV10": -0.23, "rev-vdW-DF2": -0.18, "RPBE-D3": -0.23, "HSE06-D3": -0.29, "ωB97M-V": -0.27}, {"member": "β-Si₃N₄(10-10) with 4.5 NH₂ and 4.5 NH per nm²", "note": "0.8 per nm²; no bond to the surface; in r²SCAN+rVV10 its class is unchecked against measurements; in CCSD(T) its class is unchecked against measurements", "CCSD(T)-corrected": -0.26, "RPA+rSE": -0.28, "RPA": -0.19, "r²SCAN+rVV10": -0.29, "rev-vdW-DF2": -0.28, "RPBE-D3": -0.31, "HSE06-D3": -0.39, "ωB97M-V": -0.33}, {"member": "amorphous Si₃N₄ with 4.3 NH₂ and 4.3 NH per nm²", "note": "0.9 per nm²; no bond to the surface; counted from a metastable form of the clean slab; in r²SCAN+rVV10 its class is unchecked against measurements; in CCSD(T) its class is unchecked against measurements", "CCSD(T)-corrected": -0.32, "RPA+rSE": -0.35, "RPA": -0.23, "r²SCAN+rVV10": -0.37, "rev-vdW-DF2": -0.34, "RPBE-D3": -0.39, "HSE06-D3": -0.48, "ωB97M-V": -0.42}], "agreement": {"margin": 0.05, "all methods": {"on_each_member's_sign": {"agree": 3, "disagree": 0}, "on_each_pair's_order": {"agree": 2, "disagree": 0, "too_close_to_tell": 1}}, "RPA+rSE against CCSD(T)-corrected": {"on_each_member's_sign": {"agree": 3, "disagree": 0}, "on_each_pair's_order": {"agree": 3, "disagree": 0}, "mean_difference": -0.0233, "mean_absolute_difference_as_percent_of_the_mean_size": 9.0, "mean_absolute_difference_in_changes_between_members_as_percent_of_their_mean_size": 8.3}, "RPA against CCSD(T)-corrected": {"on_each_member's_sign": {"agree": 3, "disagree": 0}, "on_each_pair's_order": {"agree": 2, "disagree": 0, "too_close_to_tell": 1}, "mean_difference": 0.0767, "mean_absolute_difference_as_percent_of_the_mean_size": 29.5, "mean_absolute_difference_in_changes_between_members_as_percent_of_their_mean_size": 16.7}, "r²SCAN+rVV10 against CCSD(T)-corrected": {"on_each_member's_sign": {"agree": 3, "disagree": 0}, "on_each_pair's_order": {"agree": 3, "disagree": 0}, "mean_difference": -0.0367, "mean_absolute_difference_as_percent_of_the_mean_size": 14.1, "mean_absolute_difference_in_changes_between_members_as_percent_of_their_mean_size": 16.7}, "rev-vdW-DF2 against CCSD(T)-corrected": {"on_each_member's_sign": {"agree": 3, "disagree": 0}, "on_each_pair's_order": {"agree": 3, "disagree": 0}, "mean_difference": -0.00667, "mean_absolute_difference_as_percent_of_the_mean_size": 7.7, "mean_absolute_difference_in_changes_between_members_as_percent_of_their_mean_size": 33.3}, "RPBE-D3 against CCSD(T)-corrected": {"on_each_member's_sign": {"agree": 3, "disagree": 0}, "on_each_pair's_order": {"agree": 3, "disagree": 0}, "mean_difference": -0.05, "mean_absolute_difference_as_percent_of_the_mean_size": 19.2, "mean_absolute_difference_in_changes_between_members_as_percent_of_their_mean_size": 33.3}, "HSE06-D3 against CCSD(T)-corrected": {"on_each_member's_sign": {"agree": 3, "disagree": 0}, "on_each_pair's_order": {"agree": 3, "disagree": 0}, "mean_difference": -0.127, "mean_absolute_difference_as_percent_of_the_mean_size": 48.7, "mean_absolute_difference_in_changes_between_members_as_percent_of_their_mean_size": 58.3}, "ωB97M-V against CCSD(T)-corrected": {"on_each_member's_sign": {"agree": 3, "disagree": 0}, "on_each_pair's_order": {"agree": 3, "disagree": 0}, "mean_difference": -0.08, "mean_absolute_difference_as_percent_of_the_mean_size": 30.8, "mean_absolute_difference_in_changes_between_members_as_percent_of_their_mean_size": 25.0}}}]}